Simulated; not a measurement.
{"formula": "Ra2ZrTiO6", "space_group": "Fm-3m", "property": "orbital make-up of the electronic states", "method": {"name": "r²SCAN, with Löwdin's projections of the states", "program": "our DFT code", "known_error": "In our tests on 61 crystals, our DFT code and VASP agreed within 0.05 eV on a centre and 1 point on a share nine times in ten, but another choice of orbitals often changes a share by 10 to 60% of itself, and typically moves a centre by 0.1 eV, or by 0.3 for an early metal's d and 0.7 for a metal's p."}, "notes": ["Our DFT code projects the states on free atoms' orbitals, made orthogonal by Löwdin's method, and our own script averages over energy, so counts and shares are approximate.", "A shell's centre is the mean energy of the middle 80% of its filled states, over all its element's atoms, and its marks are the means around their 10% and 90% points. Its count includes its share of the bonds, so a formally empty shell has one too.", "What a shell has below the lowest energy that is counted, as in the 2s bands of N, O and F, is left out, so its count can be short.", "Energies are from the valence-band top, and states are counted down to −12 eV. A shell may have gaps between its marks, so its centre is a mean and needn't be a level. Weight in a distant band can pull a mark far out, and the centre too.", "The shares of the highest filled and the lowest empty state are means over any states that are degenerate with them. Those within 0.3 eV can differ, since a flatter band nearby can outweigh that state.", "The rest of the states lies in shells that aren't named, such as most elements' outer s, or in no orbital, as between the atoms. Most metals' empty p shells aren't projected on, so their neighbours' counts and shares take in part of that weight.", "The empty d shell of Ra is projected on for the shares, and not for the counts.", "The d shell of Ra is wide enough to take in part of the neighbours' states, so its weight in the filled states can be too high.", "The values leave out spin–orbit coupling.", "The remaining notes are on the crystal's structure and ground state.", "Nearly all the compounds of Ra from which the hull is built are copies of like elements' compounds, so a missing competing phase is likelier than usual.", "The gap in r²SCAN is typically 20 to 30% too narrow, by our tests.", "With spin–orbit coupling a gap in r²SCAN is usually too narrow, so it needn't be nearer the real one than the gap without."], "values": {"filled_shells": {"Zr 4d": {"electrons_per_atom": 1.9, "centre_eV": -2.68, "lower_mark_eV": -5.3, "upper_mark_eV": -1.3}, "Ti 3d": {"electrons_per_atom": 2.0, "centre_eV": -2.66, "lower_mark_eV": -4.0, "upper_mark_eV": -1.6}, "O 2p": {"electrons_per_atom": 5.1, "centre_eV": -1.7, "lower_mark_eV": -3.5, "upper_mark_eV": -0.4}}, "shares_within_0.3_eV_of_the_valence_band_top_percent": {"O 2p": 95, "Ra 6d": 1, "the rest": 3}, "shares_within_0.3_eV_of_the_conduction_band_bottom_percent": {"Ti 3d": 69, "Zr 4d": 24, "O 2p": 4, "Ra 6d": 3, "the rest": 1}, "shares_of_the_highest_filled_state_percent": {"O 2p": 99, "the rest": 1}, "shares_of_the_lowest_empty_state_percent": {"Ti 3d": 64, "Zr 4d": 29, "Ra 6d": 4, "O 2p": 2}}, "structure": {"cell": {"a": 8.286}, "sites": [["Ra", "8c", 0.25, 0.25, 0.25], ["Zr", "4a", 0, 0, 0], ["Ti", "4b", 0.5, 0.5, 0.5], ["O", "24e", 0.2572, 0, 0]], "relaxed_in": "r²SCAN", "starting_structure": "a guess, made by putting other elements into another crystal's structure, with its cell estimated from like compounds, by learned potentials and a fit to DFT's volumes"}, "ground_state": {"method": "r²SCAN", "program": "our DFT code", "energy_above_hull_meV_per_atom": 9, "magnetic_order": "none"}, "run_times": {"this_property": ["Our DFT code, r²SCAN single point with density of states, 2 runs (10 atoms, 6×6×6 k-mesh, 12×12×12 k-mesh for the density of states): 15 to 17 s each on 16 vCPUs (Intel Xeon).", "Of these, the runs added for the analysis of the shells (methods run: r²SCAN) used 4.0 vCPU-minutes.", "Of these, the runs added for the analysis of the band edges (methods run: r²SCAN) used 4.5 vCPU-minutes.", "A calculation may also rest on runs that weren't added for it."]}}